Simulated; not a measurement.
{"material": "amorphous Si₆₅Al₂₉Ti₆ oxide", "family": "silicate, aluminate and oxynitride glasses", "design": {"Al": 29, "Mg": 0, "Sr": 0, "La": 0, "Y": 0, "Sc": 0, "Ta": 0, "Ti": 6, "nitrogen": 0}, "nominal_atomic_percent": {"Si": 22.77, "Al": 10.16, "Ti": 2.1, "O": 64.97}, "method": "One small cell of this glass, which a learned potential quenched from the melt. r²SCAN in the DFT code relaxed the atoms without spin, in a cell whose volume the potential had set, and HSE06 was run on the result. A gap lies between a cell's highest filled and lowest empty levels at Γ, so tail and defect states count. The formation energy is from the elements' crystals and O₂ and N₂ molecules, with no correction. The quench is many orders of magnitude faster than any real melt's, and the glass has no hydrogen or pores, so a deposited film may be denser or lighter. This composition may crystallise or unmix when it is really melted.", "check_against_measurements": "None of these values has been checked against measurements.", "atoms_in_the_cell": {"Al": 8, "O": 52, "Si": 19, "Ti": 1}, "shows_crystalline_order": false, "formation_energy_ev_per_atom": -2.97, "r2scan_gap_ev": 4.559, "hse06_gap_ev": 5.897, "relaxation": {"converged": true, "steps": 5, "energy_change_ev": -0.095, "largest_force_left_ev_per_angstrom": 0.053}, "structure_from_the_learned_potential": {"cubic_cell_side_angstrom": 10.525, "positions_angstrom": {"Al": [[7.049, 6.148, 3.486], [10.42, 7.654, 1.882], [6.596, 5.781, 9.007], [2.92, 7.419, 2.737], [7.437, 8.605, 7.347], [6.287, 10.378, 5.222], [5.383, 8.028, 4.6], [0.077, 7.391, 7.1]], "O": [[5.348, 5.546, 10.179], [0.605, 2.272, 0.556], [3.85, 9.84, 1.618], [0.304, 4.621, 9.837], [2.578, 3.171, 9.645], [3.322, 0.594, 9.7], [5.056, 9.829, 4.0], [0.576, 3.872, 3.759], [8.858, 2.151, 3.137], [7.281, 10.495, 2.554], [7.225, 8.691, 0.702], [9.605, 3.167, 8.206], [9.136, 8.594, 6.593], [2.464, 8.748, 10.259], [8.004, 10.41, 5.083], [0.068, 7.868, 0.208], [4.397, 1.651, 2.745], [0.135, 9.956, 4.776], [0.028, 6.016, 2.322], [8.85, 1.034, 0.778], [3.594, 5.571, 5.992], [2.53, 0.021, 3.767], [2.264, 5.879, 3.612], [8.129, 5.036, 9.311], [5.453, 3.658, 5.889], [6.201, 8.733, 6.05], [6.731, 2.425, 1.84], [6.569, 5.818, 1.909], [1.861, 4.364, 1.42], [5.798, 6.189, 4.812], [3.582, 7.704, 4.436], [9.536, 0.778, 6.939], [4.599, 2.408, 8.096], [4.652, 4.166, 1.925], [5.446, 1.093, 5.981], [4.871, 2.286, 0.164], [1.299, 7.049, 5.858], [5.9, 5.675, 7.421], [1.385, 8.411, 2.786], [9.97, 5.879, 7.649], [4.077, 6.782, 1.678], [0.408, 0.236, 2.2], [5.057, 9.151, 9.91], [8.341, 5.153, 4.001], [9.105, 8.5, 2.569], [0.77, 8.464, 8.245], [7.231, 2.29, 7.457], [0.38, 10.381, 10.086], [6.952, 7.542, 8.792], [9.068, 3.022, 5.721], [6.753, 7.975, 3.362], [7.297, 9.867, 8.602]], "Si": [[5.151, 2.664, 1.692], [3.689, 9.746, 10.491], [5.135, 5.604, 1.236], [9.602, 4.735, 8.738], [1.059, 9.956, 3.427], [1.137, 4.963, 2.733], [0.89, 8.845, 9.78], [3.826, 2.135, 9.488], [5.699, 2.371, 6.891], [7.931, 1.393, 2.069], [2.606, 6.511, 5.162], [3.986, 0.121, 3.045], [6.645, 8.902, 9.736], [5.215, 5.24, 6.073], [8.834, 2.265, 7.128], [7.602, 8.919, 2.268], [10.465, 0.835, 0.751], [1.32, 3.626, 0.058], [9.391, 10.115, 5.817]], "Ti": [[9.294, 3.64, 4.083]]}}, "structure_relaxed_by_dft": {"cubic_cell_side_angstrom": 10.525, "positions_angstrom": {"Al": [[7.053, 6.128, 3.47], [10.405, 7.629, 1.839], [6.601, 5.769, 9.014], [2.9, 7.396, 2.742], [7.438, 8.601, 7.355], [6.263, 10.378, 5.264], [5.384, 8.017, 4.589], [0.098, 7.366, 7.121]], "O": [[5.326, 5.552, 10.17], [0.602, 2.27, 0.555], [3.878, 9.886, 1.595], [0.293, 4.634, 9.869], [2.599, 3.207, 9.669], [3.328, 0.631, 9.694], [5.05, 9.838, 4.007], [0.553, 3.868, 3.786], [8.869, 2.123, 3.166], [7.273, 10.496, 2.551], [7.211, 8.702, 0.679], [9.633, 3.153, 8.22], [9.143, 8.599, 6.586], [2.456, 8.783, 10.261], [7.978, 10.44, 5.125], [0.072, 7.855, 0.174], [4.412, 1.663, 2.764], [0.113, 9.952, 4.749], [0.035, 6.003, 2.311], [8.839, 1.025, 0.788], [3.613, 5.56, 6.01], [2.529, 0.01, 3.751], [2.26, 5.869, 3.617], [8.121, 5.004, 9.324], [5.483, 3.647, 5.88], [6.189, 8.72, 6.047], [6.744, 2.454, 1.864], [6.596, 5.843, 1.873], [1.854, 4.333, 1.447], [5.804, 6.181, 4.804], [3.581, 7.682, 4.43], [9.56, 0.784, 6.924], [4.626, 2.451, 8.117], [4.665, 4.189, 1.941], [5.411, 1.086, 6.015], [4.891, 2.299, 0.178], [1.305, 7.022, 5.86], [5.931, 5.664, 7.411], [1.369, 8.398, 2.767], [9.963, 5.873, 7.674], [4.076, 6.778, 1.699], [0.411, 0.222, 2.176], [5.047, 9.154, 9.873], [8.336, 5.133, 3.99], [9.084, 8.476, 2.527], [0.788, 8.476, 8.227], [7.245, 2.285, 7.448], [0.351, 10.38, 10.06], [6.975, 7.54, 8.797], [9.05, 3.06, 5.751], [6.743, 7.974, 3.346], [7.271, 9.878, 8.579]], "Si": [[5.157, 2.679, 1.708], [3.692, 9.777, 10.469], [5.144, 5.614, 1.231], [9.598, 4.719, 8.76], [1.054, 9.953, 3.408], [1.121, 4.94, 2.75], [0.89, 8.859, 9.766], [3.839, 2.171, 9.499], [5.709, 2.371, 6.902], [7.934, 1.397, 2.083], [2.611, 6.484, 5.171], [3.987, 0.135, 3.03], [6.632, 8.909, 9.711], [5.234, 5.227, 6.076], [8.847, 2.265, 7.138], [7.586, 8.925, 2.243], [10.454, 0.834, 0.731], [1.321, 3.625, 0.064], [9.385, 10.121, 5.812]], "Ti": [[9.277, 3.624, 4.111]]}}, "run_times": ["a learned potential's quench at 7 K/ps in LAMMPS, 4 melts to a run, 4 runs (397 to 402 atoms): 3,678 to 3,863 s each on 4 vCPUs (AMD EPYC).", "a learned potential's quench of 6 small cells in LAMMPS (80 atoms): 198 s on 4 vCPUs (AMD EPYC).", "r²SCAN relaxation, 6 runs (80 atoms): 28 to 82 s each on 16 vCPUs (AMD EPYC, Intel Xeon).", "r²SCAN single point, 6 runs (80 atoms): 6 to 51 s each on 16 vCPUs (AMD EPYC, Intel Xeon).", "HSE06 single point, 6 runs (80 atoms): 12 to 36 s each on 16 vCPUs (AMD EPYC, Intel Xeon)."]}